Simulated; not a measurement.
{"series": "Wet etching by water, helped by NH₃, with 3 further water molecules: Si–SiH₃, with OH or SiH₃ on the centre", "what_changes": "the number of SiH₃ groups on the centre", "about": "These values are gathered from the members' own records, and the series may have further members that aren't given here. A pair of members is compared in the methods that have both. The methods disagree on it if two put it in opposite orders, each by more than any stated margin, and it's otherwise too close to tell if one is within that margin. Signs are counted likewise. A percentage is null where the mean size is within the margin. Agreement between methods doesn't show that they're right.", "quantities": [{"quantity": "the free-energy barrier at 25 °C, in kJ/mol, as the largest rise from the separate reactants, their complex or an intermediate", "methods_and_checks": ["Each cluster is a free molecule, whose name gives the bond that breaks after a dash, or as atoms 1 and 2 of its SMILES, and one step's rate isn't a film's etch rate. The functionals' values are def2-TZVPD single points by PySCF 2.15.1, in SMD water unless another continuum is named, on B3LYP-D4's structures, which a learned potential proposed, and with B3LYP-D4's vibrations. Any CCSD(T) is Psi4 1.11's DLPNO, with MP2's correction to the basis limit and ωB97M-V's solvation. The separate reactants are the cluster alone, and the etchant with its waters, each at 1 mol/L but for water, which is pure. Every method's barrier is along the path whose top is the lowest found by ωB97M-V, though it may start from a minimum beside that path, and every method's highest free energy is on that same path, which needn't be the lowest by the other methods. These calculations missed their check against measurements. ωB97M-V's barriers are 13 kJ/mol (17%) off on average for molecules in water, and order 49 of 53 clearly different pairs rightly, but its differences are about as far off as the measured ones are large. Against films' etch rates it's 27 kJ/mol (30%) off for Si, Ge and their compounds, and 44 (54%) too low for metals' oxides. It orders only 24 of 35 clear pairs of films rightly, and wrongly makes nitride faster than silica in dilute HF, and Ge slower than Si in H₂O₂.", "Water's own path also runs in such a bath, so a barrier above water's doesn't mean that this etchant slows the step."], "members": [{"member": "Si(OH)₃–SiH₃", "note": "Associative.", "ωB97M-V": 63.0, "PBE0-D3(BJ)": 60.1, "r²SCAN-D4": 52.1, "LC-ωPBE-D3(BJ)": 66.1, "CCSD(T)": 73.4, "ωB97M-V in C-PCM": 66.8}, {"member": "Si(SiH₃)(OH)₂–SiH₃", "note": "Associative.", "ωB97M-V": 51.8, "PBE0-D3(BJ)": 48.3, "r²SCAN-D4": 43.6, "LC-ωPBE-D3(BJ)": 52.5, "ωB97M-V in C-PCM": 53.9}, {"member": "Si(SiH₃)₂(OH)–SiH₃", "note": "Direct.", "ωB97M-V": 65.8, "PBE0-D3(BJ)": 60.9, "r²SCAN-D4": 56.6, "LC-ωPBE-D3(BJ)": 68.7, "ωB97M-V in C-PCM": 64.9}, {"member": "Si(SiH₃)₃–SiH₃", "note": "Associative.", "ωB97M-V": 110.5, "PBE0-D3(BJ)": 106.6, "r²SCAN-D4": 107.6, "LC-ωPBE-D3(BJ)": 121.9, "ωB97M-V in C-PCM": 112.8}], "agreement": {"margin": 4.0, "all methods": {"on_each_member's_sign": {"agree": 4, "disagree": 0}, "on_each_pair's_order": {"agree": 5, "disagree": 0, "too_close_to_tell": 1}}, "PBE0-D3(BJ) against ωB97M-V": {"on_each_member's_sign": {"agree": 4, "disagree": 0}, "on_each_pair's_order": {"agree": 5, "disagree": 0, "too_close_to_tell": 1}, "mean_difference": -3.8, "mean_absolute_difference_as_percent_of_the_mean_size": 5.2, "mean_absolute_difference_in_changes_between_members_as_percent_of_their_mean_size": 3.6}, "r²SCAN-D4 against ωB97M-V": {"on_each_member's_sign": {"agree": 4, "disagree": 0}, "on_each_pair's_order": {"agree": 5, "disagree": 0, "too_close_to_tell": 1}, "mean_difference": -7.8, "mean_absolute_difference_as_percent_of_the_mean_size": 10.7, "mean_absolute_difference_in_changes_between_members_as_percent_of_their_mean_size": 14.0}, "LC-ωPBE-D3(BJ) against ωB97M-V": {"on_each_member's_sign": {"agree": 4, "disagree": 0}, "on_each_pair's_order": {"agree": 5, "disagree": 0, "too_close_to_tell": 1}, "mean_difference": 4.53, "mean_absolute_difference_as_percent_of_the_mean_size": 6.2, "mean_absolute_difference_in_changes_between_members_as_percent_of_their_mean_size": 18.1}, "ωB97M-V in C-PCM against ωB97M-V": {"on_each_member's_sign": {"agree": 4, "disagree": 0}, "on_each_pair's_order": {"agree": 5, "disagree": 0, "too_close_to_tell": 1}, "mean_difference": 1.83, "mean_absolute_difference_as_percent_of_the_mean_size": 3.1, "mean_absolute_difference_in_changes_between_members_as_percent_of_their_mean_size": 8.0}}}, {"quantity": "the path's highest free energy above the separate reactants at 25 °C, in kJ/mol", "methods_and_checks": ["Each cluster is a free molecule, whose name gives the bond that breaks after a dash, or as atoms 1 and 2 of its SMILES, and one step's rate isn't a film's etch rate. The functionals' values are def2-TZVPD single points by PySCF 2.15.1, in SMD water unless another continuum is named, on B3LYP-D4's structures, which a learned potential proposed, and with B3LYP-D4's vibrations. Any CCSD(T) is Psi4 1.11's DLPNO, with MP2's correction to the basis limit and ωB97M-V's solvation. The separate reactants are the cluster alone, and the etchant with its waters, each at 1 mol/L but for water, which is pure. Every method's barrier is along the path whose top is the lowest found by ωB97M-V, though it may start from a minimum beside that path, and every method's highest free energy is on that same path, which needn't be the lowest by the other methods. These calculations missed their check against measurements. ωB97M-V's barriers are 13 kJ/mol (17%) off on average for molecules in water, and order 49 of 53 clearly different pairs rightly, but its differences are about as far off as the measured ones are large. Against films' etch rates it's 27 kJ/mol (30%) off for Si, Ge and their compounds, and 44 (54%) too low for metals' oxides. It orders only 24 of 35 clear pairs of films rightly, and wrongly makes nitride faster than silica in dilute HF, and Ge slower than Si in H₂O₂.", "Water's own path also runs in such a bath, so a barrier above water's doesn't mean that this etchant slows the step."], "members": [{"member": "Si(OH)₃–SiH₃", "ωB97M-V": 63.0, "PBE0-D3(BJ)": 60.1, "r²SCAN-D4": 52.1, "LC-ωPBE-D3(BJ)": 66.1, "CCSD(T)": 73.4, "ωB97M-V in C-PCM": 66.8}, {"member": "Si(SiH₃)(OH)₂–SiH₃", "ωB97M-V": 51.8, "PBE0-D3(BJ)": 48.3, "r²SCAN-D4": 43.6, "LC-ωPBE-D3(BJ)": 52.5, "ωB97M-V in C-PCM": 53.9}, {"member": "Si(SiH₃)₂(OH)–SiH₃", "ωB97M-V": 65.8, "PBE0-D3(BJ)": 60.9, "r²SCAN-D4": 56.6, "LC-ωPBE-D3(BJ)": 68.7, "ωB97M-V in C-PCM": 64.9}, {"member": "Si(SiH₃)₃–SiH₃", "ωB97M-V": 110.5, "PBE0-D3(BJ)": 106.6, "r²SCAN-D4": 107.6, "LC-ωPBE-D3(BJ)": 121.9, "ωB97M-V in C-PCM": 112.8}], "agreement": {"margin": 4.0, "all methods": {"on_each_member's_sign": {"agree": 4, "disagree": 0}, "on_each_pair's_order": {"agree": 5, "disagree": 0, "too_close_to_tell": 1}}, "PBE0-D3(BJ) against ωB97M-V": {"on_each_member's_sign": {"agree": 4, "disagree": 0}, "on_each_pair's_order": {"agree": 5, "disagree": 0, "too_close_to_tell": 1}, "mean_difference": -3.8, "mean_absolute_difference_as_percent_of_the_mean_size": 5.2, "mean_absolute_difference_in_changes_between_members_as_percent_of_their_mean_size": 3.6}, "r²SCAN-D4 against ωB97M-V": {"on_each_member's_sign": {"agree": 4, "disagree": 0}, "on_each_pair's_order": {"agree": 5, "disagree": 0, "too_close_to_tell": 1}, "mean_difference": -7.8, "mean_absolute_difference_as_percent_of_the_mean_size": 10.7, "mean_absolute_difference_in_changes_between_members_as_percent_of_their_mean_size": 14.0}, "LC-ωPBE-D3(BJ) against ωB97M-V": {"on_each_member's_sign": {"agree": 4, "disagree": 0}, "on_each_pair's_order": {"agree": 5, "disagree": 0, "too_close_to_tell": 1}, "mean_difference": 4.53, "mean_absolute_difference_as_percent_of_the_mean_size": 6.2, "mean_absolute_difference_in_changes_between_members_as_percent_of_their_mean_size": 18.1}, "ωB97M-V in C-PCM against ωB97M-V": {"on_each_member's_sign": {"agree": 4, "disagree": 0}, "on_each_pair's_order": {"agree": 5, "disagree": 0, "too_close_to_tell": 1}, "mean_difference": 1.83, "mean_absolute_difference_as_percent_of_the_mean_size": 3.1, "mean_absolute_difference_in_changes_between_members_as_percent_of_their_mean_size": 8.0}}}]}